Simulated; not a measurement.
{"reaction": "AlH2Cl + SiH4 → AlH3 + SiH3Cl", "what": "Exchange of ligands in the gas: Cl on Al changes places with H on the Si of SiH4.", "about": "One reaction of two uncharged molecules in the gas. The first is a precursor for atomic layer or chemical vapour deposition, a fragment of one or the product of its earlier exchanges, and the other a co-reactant, etchant, by-product or radical that it may meet. Such reactions run where doses overlap, and are only analogues of those on a surface. The reaction was listed by rule, so the same pair may react faster in another way, and its molecules may never have been made. Each is taken as a monomer, though some, such as BH3 and many of Al's, dimerise. Formulas show which atoms are joined, and no multiple bonds.", "method": {"program": "PySCF 2.15.1, in Gaussian basis sets with density fitting. Elements beyond Kr have scalar-relativistic core potentials, and lighter ones no relativity.", "search": "The learned potential OrbMol-v2 searched each molecule's shapes, conformers and spins. It sought the path from random guesses with the bonds half made, and by drawing the free molecules together, and followed each saddle down on both sides. Isomers of one complex are taken to interconvert freely.", "structures": "The lowest few forms of each molecule and the lowest path's saddles were relaxed in ωB97X-D3(BJ), in def2-TZVP with def2-SVP on C and H. So were that path's intermediates, and the reactants' complex and the deepest one where the potential binds them by over 34 kJ/mol, in one whole spin. That functional also gave the harmonic vibrations (by finite differences), the dipoles, the Mayer bond orders and the Hirshfeld charges, whose free atoms are spherical, spin-restricted Hartree–Fock ones.", "energies": "Single points on those structures in def2-TZVPD, with no counterpoise correction. ωB97M-V is the main method, and each molecule has the spin that is lowest in it. Open shells are unrestricted, and so is a singlet saddle, pair's complex or molecule with a partly filled d shell, where ωB97X-D3(BJ) finds that lower. Those states were tested for stability only in that functional, from which the others start. The d⁰ molecules of Cr, Ru and Os were tested too, unless a doubt says otherwise, but are taken as open shells only where all four functionals prefer that by 8 kJ/mol or more, since exact exchange favours it. Other singlet molecules are restricted and untested. r²SCAN has no exact exchange, and usually puts barriers too low. Spin–orbit coupling is left out, but for the levels of free O, OH and halogen atoms, which are from separate first-order PBE0 runs in our DFT code.", "CCSD(T)": "On restricted Hartree–Fock orbitals with a frozen core, in def2-TZVPP, plus MP2's change on going to def2-QZVPP. It isn't extrapolated to a complete basis. Transition metals' outer s and p shells, and the d shells of Ga to Br and In to I, are correlated in these valence bases with no counterpoise correction, which overbinds their saddles and complexes (by up to 26 kJ/mol, or 39%, in a few tests in MP2).", "thermal_terms": "Ideal gases at 1 bar, of rigid rotors with unscaled harmonic vibrations, each in one conformer. The entropy of modes under about 100 cm⁻¹ is damped by Grimme's formula. All the methods share these terms.", "rates": "Transition-state theory from the free reactants over each saddle, with Eckart's tunnelling. That is in series with their meeting, as hard spheres 5 Å across, and with the products' parting, by detailed balance with such a meeting (or for a single product, with its falling apart at kT/h). They're forward rates, in the limit of high pressure, with any complex in a steady state. An error of 10 kJ/mol changes one eightfold at 300 °C. The shared entropies' error can be tenfold too, and isn't in the spread."}, "known_errors": ["Against measurements on small molecules, ωB97M-V missed three of our five marks. Its reaction enthalpies are off by 7 kJ/mol on average (8%) in 27 cases with no transition metal, which passed, and by 20 (24%) in 14 with one, which missed. Its 16 rates of abstraction are off threefold on average, which passed. Its 12 other rates are off twentyfold, and their changes between like cases by 106%, which missed. The worst are its only two of transition metals: Ti(NMe2)4 with NH3 is ten million times too slow, for no known reason, and Fe(CO)4 with H2, which changes spin, 20,000 times too fast. Its 20 activation energies are off by 7 kJ/mol (42%), which missed. In that order CCSD(T), which lacks that Ti case, is off by 6%, 16%, elevenfold, eightfold and 21%. Four more cases have no calculated rate. Nearly all the rates are of silanes and germanes, and none is of Mo, W, Ru, Rh or Ir, nor of an exchange between centres, a silylation, an addition to an oxo or a transfer of O.", "In 47 random cases with a rate, most of them small, a separate search from other random starts gave one over ten times higher in 1 (2%), by 300,000 times, and over ten times lower in 2.", "DFT refines only the potential's lowest saddle for a stage, unless that fails. "], "molecules": {"AlH2Cl": {"spin": "singlet", "reacting_bonds": ["Al–Cl 2.10 Å, order 1.18"], "charges_e": ["Al +0.52"], "dipole_D": 1.3, "symmetry_number": 2}, "SiH4": {"spin": "singlet", "reacting_bonds": ["Si–H 1.48 Å, order 0.96"], "charges_e": ["Si +0.29"], "dipole_D": 0.0, "symmetry_number": 12}, "AlH3": {"spin": "singlet", "reacting_bonds": ["Al–H 1.59 Å, order 0.95"], "charges_e": ["Al +0.49"], "dipole_D": 0.0, "symmetry_number": 6}, "SiH3Cl": {"spin": "singlet", "reacting_bonds": ["Si–Cl 2.05 Å, order 1.13"], "charges_e": ["Si +0.34"], "dipole_D": 1.34, "symmetry_number": 3}}, "reaction_enthalpy_at_298_K_kJ_mol": {"ωB97M-V": 76.3, "PW6B95-D3(BJ)": 77.3, "PBE0-D3(BJ)": 76.4, "r²SCAN-D4": 80.1, "CCSD(T)": 79.0, "range": "3.8 kJ/mol, 5% of their mean size", "signs": "agree"}, "of_which_zero_point_kJ_mol": -2.6, "reaction_entropy_at_298_K_J_mol_K": 0.3, "ωB97M-V_reaction_free_energy_at_1_bar_kJ_mol": {"100 °C": 76.2, "200 °C": 76.1, "300 °C": 76.1, "400 °C": 76.0}, "paths": [{"whole_spin": "singlet", "tries": 192, "path": "The lowest found. A lower one may exist.", "stages": [{"saddle_between": "the reactants' complex and the products' complex, by descents in DFT", "imaginary_mode_cm-1": "280i", "enthalpy_over_the_free_reactants_at_298_K_kJ_mol": {"ωB97M-V": 77.7, "PW6B95-D3(BJ)": 68.6, "PBE0-D3(BJ)": 64.6, "r²SCAN-D4": 67.0, "CCSD(T)": 83.2, "range": "18.6 kJ/mol, 26% of their mean size", "signs": "agree"}, "of_which_zero_point_kJ_mol": 8.1, "entropy_at_298_K_J_mol_K": -130.2, "parting": ["Al–Cl 2.26 Å, order 0.66", "Si–H 1.71 Å, order 0.46"], "forming": ["Al–H 1.67 Å, order 0.46", "Si–Cl 2.36 Å, order 0.60"], "other_bonds_between_the_two": ["Al–Si 2.92 Å, order 0.20"], "charge_on_the_first_reactants_atoms_e": 0.0, "structure_Å": "Al 0.00 0.00 0.00; Cl 0.45 -1.25 1.83; H -0.78 -0.86 -1.07; H -0.31 1.49 0.41; Si 2.61 -0.89 0.96; H 3.27 -1.52 -0.22; H 1.64 -0.17 -0.26; H 3.02 -1.78 2.08; H 3.09 0.47 1.31"}], "lowest_complexes_found": [{"what": "the products' complex", "enthalpy_over_the_free_reactants_at_298_K_kJ_mol": {"ωB97M-V": 43.4, "PW6B95-D3(BJ)": 41.9, "PBE0-D3(BJ)": 40.2, "r²SCAN-D4": 44.9, "range": "4.7 kJ/mol, 11% of their mean size", "signs": "agree"}, "entropy_at_298_K_J_mol_K": -115.5, "parting": ["Al–Cl 2.51 Å, order 0.34", "Si–H 2.82 Å, order 0.05"], "forming": ["Al–H 1.60 Å, order 0.90", "Si–Cl 2.10 Å, order 0.95"], "charge_on_the_first_reactants_atoms_e": -0.04}]}], "rates": {"°C": [100, 200, 300, 400], "log10_rate_constant_cm3_per_molecule_and_s": {"ωB97M-V": [-24.1, -21.6, -20.0, -18.8], "PW6B95-D3(BJ)": [-22.8, -20.6, -19.2, -18.1], "PBE0-D3(BJ)": [-22.3, -20.2, -18.8, -17.8], "r²SCAN-D4": [-22.6, -20.5, -19.0, -18.0], "CCSD(T)": [-24.8, -22.2, -20.5, -19.2], "range": [2.5, 2.0, 1.7, 1.4]}, "ωB97M-V_log10_chance_per_collision": [-14.8, -12.4, -10.8, -9.6], "ωB97M-V_limited_at_300_°C_by": "a saddle", "ωB97M-V_tunnelling_factor_at_the_highest_saddle": [1.0, 1.0, 1.0, 1.0]}, "run_times": ["search over shapes, conformers and spins, with the learned potential OrbMol-v2, 4 runs (4 to 5 atoms): 12 to 14 s each on 4 vCPUs (AMD EPYC, Intel Xeon).", "ωB97X-D3(BJ) relaxations and vibrations, and single points in four functionals, in PySCF, 4 runs (4 to 5 atoms): 15 to 37 s each on 4 vCPUs (AMD EPYC).", "search for a reaction's path, with the learned potential OrbMol-v2, 2 runs (9 atoms): 173 to 308 s each on 16 vCPUs (AMD EPYC).", "ωB97X-D3(BJ) saddle search and vibrations, and single points in four functionals, in PySCF (9 atoms): 561 s on 4 vCPUs (Intel Xeon).", "ωB97X-D3(BJ) relaxation of a complex, its vibrations, and single points in four functionals, in PySCF (9 atoms): 248 s on 4 vCPUs (AMD EPYC).", "CCSD(T) in a triple-zeta basis, and MP2 in that and a quadruple-zeta one, in PySCF (9 atoms): 148 s on 8 vCPUs (AMD EPYC).", "CCSD(T) in a triple-zeta basis, and MP2 in that and a quadruple-zeta one, in PySCF, 4 runs (4 to 5 atoms): 7 to 38 s each on 4 vCPUs (AMD EPYC)."]}